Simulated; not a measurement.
{"property": "local vibrational modes of a defect", "host": "monoclinic HfO₂", "formula": "HfO2", "defect": "Mg on a site of Hf paired with N on a site of O", "symbol": "Mg_Hf–N_O", "charge": "+2", "space_group_of_the_host": "P2_1/c", "series": ["Local modes of N on a site of O paired with another defect, in monoclinic HfO₂", "Local modes of Mg_Hf–N_O in monoclinic HfO₂, by charge", "Local modes of Mg_Hf–N_O(+2) across hosts"], "method": "Every value is calculated by DFT, and not measured, in the plane-wave PAW program VASP 6.6.1, and is in the meta-GGA r²SCAN unless it's under another method's name. The cell has 96 sites, on the lattice of r²SCAN in our DFT code, with one mean-value k-point, a cutoff of 500 eV and the PAW files Hf_sv_GW, Mg, N_GW_new and O_GW_new. Its charge has a uniform background, and its forces no correction for that. Each run began with a rough one in PBEsol, from neutral atoms, whose mismatch in charge can set off a BRMIX warning there. The form and spin that it starts from were the lowest at this charge in HSE06, in a search of many sites, shapes and spins in our DFT code, on an earlier build, in which this charge is stable for some Fermi levels. That leaves out states whose carrier spreads into the host's bands. Such a search misses a lower form in about 4% of cases. r²SCAN relaxed that start, and moved the light atom (N#1) by ±0.02 Å along three axes. The other force constants began as the perfect supercell's in r²SCAN, with guessed springs for new bonds. Those that a local mode needs were then calculated, by further moves along it, until at least 95% of it lay along calculated moves. That analysis is by our own code. To compare methods, the screened hybrid HSE06 and the GGAs PBEsol and RPBE were each set to relax the defect in that cell, and to move it there along the highest of those modes, up to three (only the highest of a degenerate set), allowing for a small change in their shape. All keep that one lattice. Each method's own would change its values. There is no dispersion term, spin–orbit coupling, temperature or zero-point expansion of the lattice.", "lab_check": "For modes of heavier atoms, r²SCAN passed a check against 45 measured lines in semiconductors, with none in an oxide. It found no mode for one. Its harmonic values of the rest were 2.0% off on average and 9% at worst, and its changes between defects in one host were 8% off, with the right sign in 269 of the 270 that were over 3%. HSE06 was about 2% off, and PBEsol and RPBE 3 to 4% too low. Over both H and heavier atoms, 45 isotope shifts were 4.6% off. Most of the measured lines were read in abstracts, reviews and tables, and no mode in a gap of the host's bands was among them.", "known_error": "In 95 defects in oxides, nitrides and other crystals with wide gaps, a cell of about twice this size changed local modes by 0.5% on average and 2.6% at most, but for one that relaxed otherwise. A 2×2×2 k-mesh changed those of about 120 defects by 0.2% on average and 3% at most. Harder PAW files at 950 eV changed 115 defects' modes by 0.5% on average and 7% at most. Moving every atom changed three defects' by at most 0.2%. A mode near a band's edge can count as local in one cell and not in another, and one can be missed if it's weakly localised, above all in a gap, or if it lies mostly on a displaced neighbour. Under 1,000 cm⁻¹ HSE06's values, which come from its forces, are now and then rough. ", "definitions": "A local mode here lies outside the perfect crystal's phonon bands (over 1% above their top, or in a gap and 2.5% clear of them), and has at least 30% of its kinetic energy on the light atoms and their neighbours. The defect's other atoms may have modes of their own, which are given apart, and only where they were calculated and lie over 2% above the bands. The point group is that of the atoms within about 3 Å of the defect, to 0.05 Å. Modes that it makes degenerate are given as one, at their mean, since the cell's shape and its k-points can split them, and can lower the point group too. Wavenumbers are harmonic unless they're called anharmonic, and are for each element's commonest isotope. Whether a mode shows in infrared absorption or Raman scattering isn't calculated. A light atom's force constants and own wavenumbers are with every other atom held, along its three principal axes, and aren't lines of a spectrum. Its quartiles are those of the wavenumbers among which its kinetic energy along that axis is shared once all atoms move. Inside the host's bands these are rough, since they rest mostly on the perfect crystal's force constants, and are no sharp lines. A small v is a vacancy.", "notes": ["In the run with a net spin of 3 μB the energy stopped changing before the density was self-consistent, so that energy is rough."], "structure_in_r²SCAN": {"shape": "One Mg lies 0.82 Å from a 7-fold site of Hf, with 4 O at 1.93 to 2.01 Å and 1 N at 2.04 Å. One N lies between the sites, with 2 O at 1.32 to 1.38 Å, 1 Mg at 2.04 Å and 1 Hf at 2.57 Å. A 3-fold site of O is empty, 2.70 Å from the Mg and 1.61 Å from the N. Those two atoms are 2.04 Å apart.", "point_group": "C1", "atoms_Å": {"N#1": "0.000 0.000 0.000", "O#2": "0.197 0.974 -0.865", "O#3": "-0.107 0.482 1.287", "Mg#4": "-1.894 -0.581 -0.494", "Hf#5": "1.478 -0.801 1.945"}, "largest_force_left_eV/Å": 0.008}, "electrons_in_r²SCAN": {"net_spin_μB": 1, "moments_in_the_atoms'_spheres_μB": {"N#1": 0.44, "O#2": 0.18, "O#3": 0.11}, "least_gap_within_one_spin_at_the_k_point_eV": 2.08, "energies_of_other_net_spins_above_it_unrelaxed_eV": {"3 μB": 4.85}}, "top_of_the_host's_phonon_bands_in_r²SCAN": "820 cm⁻¹, from the force constants of a perfect cell of 144 sites. Those lack the long-range field of the longest longitudinal optical waves, which may lie higher, or in a gap. Without that field a gap among the optical bands can also close, and a mode in it then isn't listed.", "local_modes": [{"r²SCAN_wavenumber_cm⁻¹": 1178, "degeneracy": 1, "lies": "44% above the host's phonon bands", "motion": "It mainly stretches O#2–N#1.", "shares_of_its_kinetic_energy": {"N#1": 0.53, "O#2": 0.39, "O#3": 0.08}, "moves_for_a_longest_of_1": {"N#1": "-0.21 -0.96 0.17", "O#2": "0.19 0.65 -0.42", "O#3": "-0.04 0.22 0.29"}, "changes_of_bonds_with_those_moves": {"N#1–O#2": 1.64, "N#1–O#3": 0.51, "N#1–Mg#4": -0.46, "N#1–Hf#5": -0.31}, "isotopes_in_r²SCAN": [{"change": "¹⁵N in place of ¹⁴N at N#1", "wavenumber_cm⁻¹": 1157, "shift_cm⁻¹": -20.7}, {"change": "¹⁸O in place of ¹⁶O at O#2", "wavenumber_cm⁻¹": 1153, "shift_cm⁻¹": -25.1}], "by_method_cm⁻¹": {"r²SCAN": 1178, "HSE06": 1264, "PBEsol": 1158, "RPBE": 1133}, "methods'_range_as_%_of_their_mean": 11.1}, {"r²SCAN_wavenumber_cm⁻¹": 908, "degeneracy": 1, "lies": "11% above the host's phonon bands", "motion": "N#1 moves to and fro between O#2 and O#3, lengthening one distance as it shortens the other: an asymmetric stretch.", "shares_of_its_kinetic_energy": {"N#1": 0.53, "O#3": 0.31, "O#2": 0.09}, "moves_for_a_longest_of_1": {"N#1": "0.05 -0.20 -0.98", "O#2": "-0.06 -0.17 0.33", "O#3": "-0.14 0.45 0.55", "Mg#4": "0.05 0.01 -0.05"}, "changes_of_bonds_with_those_moves": {"N#1–O#2": -0.85, "N#1–O#3": 1.66, "N#1–Mg#4": -0.28, "N#1–Hf#5": 0.66}, "isotopes_in_r²SCAN": [{"change": "¹⁵N in place of ¹⁴N at N#1", "wavenumber_cm⁻¹": 892, "shift_cm⁻¹": -15.9}, {"change": "¹⁸O in place of ¹⁶O at O#3", "wavenumber_cm⁻¹": 892, "shift_cm⁻¹": -15.9}], "by_method_cm⁻¹": {"r²SCAN": 908, "HSE06": 1020, "PBEsol": 923, "RPBE": 865}, "methods'_range_as_%_of_their_mean": 16.7}], "light_atoms_in_r²SCAN": [{"atom": "N#1", "neighbours_Å": {"O#2": 1.317, "O#3": 1.379, "Mg#4": 2.042, "Hf#5": 2.57}, "principal_axes": [{"axis": "0.25 0.96 -0.13", "force_constant_eV/Å²": 42.7, "own_wavenumber_cm⁻¹": 910, "quartiles_cm⁻¹": [410, 1180, 1180]}, {"axis": "0.05 -0.15 -0.99", "force_constant_eV/Å²": 25.1, "own_wavenumber_cm⁻¹": 698, "quartiles_cm⁻¹": [230, 910, 910]}, {"axis": "0.97 -0.24 0.09", "force_constant_eV/Å²": 6.91, "own_wavenumber_cm⁻¹": 366, "quartiles_cm⁻¹": [240, 300, 440]}]}], "bonds_by_method_Å": {"N#1–O#2": {"r²SCAN": 1.317, "HSE06": 1.302, "PBEsol": 1.318, "RPBE": 1.326}}, "host_crystal": {"primitive_cell_Å": ["5.1136 0.0000 -0.0068", "0.0000 5.1816 0.0000", "-0.8647 0.0000 5.2237"], "supercell_matrices": {"96 sites": [[0, 0, -2], [2, 0, 1], [-1, -2, 0]]}}, "run_times": ["r²SCAN relaxation, force constants and local modes, in VASP, in the small cell (96 atoms): 5,605 s on 32 vCPUs (AMD EPYC).", "HSE06 relaxation and displacements, in VASP, in the small cell (96 atoms): 11,526 s on 32 vCPUs (Intel Xeon).", "PBEsol relaxation and displacements, in VASP, in the small cell (96 atoms): 1,322 s on 32 vCPUs (Intel Xeon).", "RPBE relaxation and displacements, in VASP, in the small cell (96 atoms): 1,784 s on 32 vCPUs (Intel Xeon).", "r²SCAN single point at another spin, in VASP, in the small cell (96 atoms): 224 s on 32 vCPUs (Intel Xeon)."]}